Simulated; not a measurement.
{"material": "Pa-3 PdSb₂(110) on P4₂/mnm NiF₂(110)", "family": "metals on semiconductors and insulators", "design": {"substrate": "NiF2", "film": "PdSb2", "fit": 1}, "method": "One abrupt interface between two stoichiometric slabs in vacuum, at 0 K, with the film strained to the substrate. Indices are on the axes of each space group's standard setting. Each crystal was relaxed beforehand in r²SCAN+rVV10 in VASP. The learned potential PET-MAD ranked its faces and endings, and with D3 chose the arrangement, and but for magnetic metals and some other magnets set the film's thinning and inner displacements and each slab's far face, which DFT holds as they are. r²SCAN+rVV10 in our DFT code (PAW, 480 eV, dipole correction) relaxed up to 6 Å on each side of the interface, and the same atoms of each slab alone, for up to three pairs of endings. The values are those of the pair with the highest work of separation less the cost of its two cuts, which is the potential's less what the bare slabs gain in DFT. Band edges are those of the unstrained bulk crystals in HSE06, plus any spin–orbit shift from r²SCAN in VASP, lined up by the atoms' potentials in each slab's middle, and followed to the interface along any field there.", "check_against_measurements": {"summary": "The barriers were compared with published measurements on 249 pairs, whatever face was measured and with a pair's two barriers related by its measured gap, and were 0.45 eV off for electrons and 0.53 for holes (root mean square), with the largest misses on wide gaps. Their differences between two substrates under one metal beat predicting none, though for electrons only narrowly without the gaps of over 5 eV, but those between two metals on one substrate didn't: they were 0.44 eV off against 0.38, though 70% of those measured at 0.2 eV or more had the right sign. The works were compared with those of 62 pairs, mostly from liquid drops on ceramics or glass and then raised by 28% (the median by which the solid metals' calculated surface energies exceed their liquids' measured surface tensions), and were 0.76 J/m² too high on average, most of all on nitrides, SiC and diamond, and their differences were worse than predicting none (1.04 against 0.54 J/m²). The dipole is unchecked. Where two metals' barriers were calculated to differ by 0.65 eV or more, the measured difference was typically a third of that, so a ranking of metals is the calculation's, and may not hold in real contacts. The 25 electron barriers that were calculated at 0.6 eV or less, with 1.5 eV or more for holes, were 0.5 eV too low on average. About a fifth of the library was added after this comparison: most of its magnets, ordered alloys and semimetals, every crystal of over 24 atoms, and those with Pr, Nd or a noble gas. Eleven electron barriers with those metals, seven of them Cr's, were then 0.77 eV off, or 0.43 without Cr on BN, which was 2.2 eV too low. Three more were stopped unfinished.", "properties": {"electron barrier": {"bar": "missed, with an error in a change of substrate of 0.63 eV, against a bar of 0.40 and 1.31 for predicting no change", "least_change_taken_as_resolved": "0.65 eV"}, "hole barrier": {"bar": "missed, with an error in a change of substrate of 0.80 eV, against a bar of 0.40 and 1.71 for predicting no change", "least_change_taken_as_resolved": "0.8 eV"}}, "failed": {"a barrier's change between two metals on one substrate": "an error of 0.44 eV, against a bar of 0.40 and 0.38 for predicting no change", "work of separation": "an error in a change of 1.04 J/m², against a bar of 0.45 and 0.54 for predicting no change"}}, "known_limit": "Against measurements of liquid metals on crystals with a gap, this method's works of separation did worse than predicting no change. They are those of ideal, clean faces, and can be many times the measured ones, above all on diamond, SiC and nitrides.", "warnings": ["HSE06 can miss a magnet's gap by over 1 eV. It makes those of iron(III)'s and chromium(III)'s oxides too wide, and those of manganese(II)'s compounds too narrow.", "Nothing tests how far the two crystals would react in time, or whether this interface could be grown. Other faces, endings or oxygen contents can give very different values."], "substrate": {"formula": "NiF2", "space_group": "P4_2/mnm", "lattice_lengths_A": [4.618, 4.618, 3.058], "face": "(110)", "cells_in_the_ending": 1, "outer_planes_before_relaxing": "F, Ni₂F₂ at 1.3 Å, F at 2.6 Å", "on_the_relaxed_bare_face": "each element's outermost atom lies at a depth of 0.0 Å for F and 1.2 Å for Ni", "space_group_note": "The group is that without the spins. The cell was relaxed in a magnetic order of lower symmetry.", "hse06_gap_eV": 5.99, "r2scan_rvv10_gap_without_spin_orbit_coupling_eV": 3.04, "spin_orbit_coupling_included": false, "bare_ionisation_energy_eV": 9.37, "bare_electron_affinity_eV": 3.38}, "film": {"formula": "PdSb2", "space_group": "Pa-3", "lattice_lengths_A": [6.495, 6.495, 6.495], "face": "(110)", "cells_in_the_ending": 1, "outer_planes_before_relaxing": "Sb, Pd₂Sb₂ at 1.2 Å, Sb₂ at 2.3 Å (the cut goes through a plane of Sb₂, and leaves it partly filled, with Sb)", "on_the_relaxed_bare_face": "each element's outermost atom lies at a depth of 0.0 Å for Sb and 1.3 Å for Pd", "note": "The lattice lengths are the unstrained crystal's, and the bare levels the strained film's.", "bare_work_function_eV": 4.62}, "fit": "1 cell of PdSb₂(110) on 3 of NiF₂(110), with [001] along [1-10], in 59.9 Å² and 144 atoms; the film is strained by +0.6% and −0.1% in the plane and −0.1% along its normal", "values": {"electron_barrier_eV": 2.62, "hole_barrier_eV": 3.36, "work_of_separation_J_per_m2": 0.75, "shortest_distance_across_A": 2.34, "interface_dipole_eV": -1.38}, "standard_errors": {"electron_barrier_eV": 0.06, "hole_barrier_eV": 0.06, "interface_dipole_eV": 0.11, "shortest_distance_across_A": 0.08}, "definitions": {"electron_barrier_eV": "The substrate's conduction edge less the Fermi level.", "hole_barrier_eV": "The Fermi level less the substrate's valence edge.", "work_of_separation_J_per_m2": "The energy to part the interface into two relaxed slabs, with the film still strained.", "shortest_distance_across_A": "The shortest distance between an atom of the substrate and one of the film.", "interface_dipole_eV": "How far joining raises the film's levels against the substrate's, from where a common vacuum level puts them.", "standard_errors": "Rough allowances for tied endings, a field in a slab, charge in r²SCAN's bands or a semimetal's gap on the k-mesh. They aren't statistical, and leave out the method's own error."}, "search": ["the learned potential PET-MAD, with D3's dispersion, relaxed 30 placings of 3 pairs of endings, and has a work of separation of 0.52 J/m² for this one", "NiF₂ ends, before relaxing and in one cell of its face, in F, Ni₂F₂ at 1.3 Å, F at 2.6 Å", "PdSb₂ ends, before relaxing and in one cell of its face, in Sb, Pd₂Sb₂ at 1.2 Å, Sb₂ at 2.3 Å (the cut goes through a plane of Sb₂, and leaves it partly filled, with Sb)", "the potential has no spin, and was given Mg in place of Ni"], "other_endings": ["in the same DFT with PdSb₂ ending in Pd₂Sb₂, Sb₂ at 1.1 Å, Pd₂Sb₂ at 2.3 Å, which ranks 0.00 J/m² behind: electron barrier 2.75 eV, hole barrier 3.24 eV, dipole −1.60 eV and work of separation 0.76 J/m², with a bare work function of 4.53 eV for PdSb₂ and Pd–F nearest across (its joined cell's furthest atom, of Pd, moved 0.31 Å)", "in the same DFT with PdSb₂ ending in Sb₂, Pd₂Sb₂ at 1.2 Å, Sb₂ at 2.3 Å, which ranks 0.23 J/m² behind: electron barrier 2.40 eV, hole barrier 3.58 eV, dipole −1.10 eV and work of separation 0.53 J/m², with a bare work function of 4.68 eV for PdSb₂ and Sb–F nearest across (its joined cell's furthest atom, of Sb, moved 0.70 Å)", "another pair of endings ties with the first, in this ranking or in the potential's alone, so its values could have come first"], "bonding": "shortest distance across 2.34 Å (Pd–F, the film's atom first); contacts within 1.17 times their covalent radii and 0.7 Å of both atoms' shortest: Sb–Ni 1.7 per nm² at 2.60 Å", "magnetism": ["bulk NiF₂ is antiferromagnetic, with 1.7 µB on Ni, which came lowest from 7 collinear starts in VASP's r²SCAN before it was relaxed, by 14 meV for each magnetic atom; longer and non-collinear orders weren't tried, and the real crystal's may differ", "in our DFT code's spheres, which differ from VASP's, its magnetic atoms nearest the interface have 1.6 to 1.7 µB on Ni, against 1.7 µB on Ni at the bare face; inside the slab they have 1.7 µB on Ni", "NiF₂'s cells are counted as magnetic ones, and its slab's moments needn't cancel", "with spins started as in the bulk, the joined cell has −0.3 µB, and its parts 0.0"], "moments_of_the_structures_atoms_bohr_magnetons": [-0.09, 1.66, -1.68, 0.04, 0.04, -0.02, -0.02, 1.7, -1.69, 0.03, 0.03, -0.04, -0.04, 1.7, -1.7, 0.04, 0.04, -0.03, -0.03, 1.7, -1.7, 0.04, 0.04, -0.04, -0.04, 1.7, -1.7, 0.04, 0.03, -0.02, -0.03, 1.64, -1.7, 0.04, 0.03, -0.08, -0.09, 1.66, -1.68, 0.04, 0.04, -0.02, -0.02, 1.7, -1.69, 0.03, 0.03, -0.04, -0.04, 1.7, -1.7, 0.04, 0.04, -0.03, -0.03, 1.7, -1.7, 0.04, 0.04, -0.04, -0.04, 1.7, -1.7, 0.04, 0.04, -0.05, -0.03, 1.56, -1.69, 0.03, 0.03, -0.07, -0.09, 1.66, -1.68, 0.04, 0.04, -0.02, -0.02, 1.7, -1.69, 0.03, 0.03, -0.04, -0.04, 1.7, -1.7, 0.04, 0.04, -0.03, -0.03, 1.7, -1.7, 0.04, 0.04, -0.04, -0.04, 1.7, -1.7, 0.04, 0.03, -0.03, -0.03, 1.63, -1.7, 0.03, 0.03, -0.08, 0.0, -0.0, 0.0, -0.0, -0.0, -0.0, 0.0, -0.0, 0.0, 0.0, 0.0, 0.0, 0.0, 0.0, 0.0, -0.0, 0.0, 0.0, 0.0, 0.0, 0.0, 0.0, 0.0, -0.0, -0.0, 0.01, 0.01, -0.0, -0.0, 0.02, -0.0, 0.0, 0.01, 0.01, 0.01, 0.02], "structure": {"cell_A": [[0.0, 6.531, 0.0], [-9.173, 0.0, 0.0], [0.0, 0.0, 48.0]], "symbols": "F Ni Ni F F F F Ni Ni F F F F Ni Ni F F F F Ni Ni F F F F Ni Ni F F F F Ni Ni F F F F Ni Ni F F F F Ni Ni F F F F Ni Ni F F F F Ni Ni F F F F Ni Ni F F F F Ni Ni F F F F Ni Ni F F F F Ni Ni F F F F Ni Ni F F F F Ni Ni F F F F Ni Ni F F F F Ni Ni F F F Sb Pd Pd Sb Sb Sb Sb Pd Pd Sb Sb Sb Sb Pd Pd Sb Sb Sb Sb Pd Pd Sb Sb Sb Sb Pd Pd Sb Sb Sb Sb Pd Pd Sb Sb Sb", "substrate_atoms": 108, "positions_from_the_learned_potential_A": [[-6.12, 0.0, 7.14], [-6.12, 3.27, 8.53], [-4.59, 6.53, 8.28], [-4.59, 2.04, 8.33], [-4.59, 4.5, 8.32], [-6.11, 6.53, 9.68], [-6.12, 3.27, 10.44], [-6.12, 6.53, 11.65], [-4.59, 3.26, 11.73], [-4.59, 5.24, 11.69], [-4.59, 1.29, 11.68], [-6.12, 3.27, 12.97], [-6.12, 0.0, 13.66], [-6.12, 3.27, 14.95], [-4.59, 0.0, 14.95], [-4.59, 1.98, 14.95], [-4.59, 4.55, 14.95], [-6.12, 0.0, 16.24], [-6.12, 3.27, 16.93], [-6.12, 0.0, 18.22], [-4.59, 3.27, 18.22], [-4.59, 5.24, 18.22], [-4.59, 1.29, 18.22], [-6.12, 3.27, 19.51], [-6.12, 0.0, 20.19], [-6.12, 3.27, 21.49], [-4.59, 0.0, 21.43], [-4.59, 1.97, 21.5], [-4.58, 4.56, 21.5], [-6.13, 0.0, 22.72], [-6.13, 3.26, 23.48], [-6.12, 6.53, 24.61], [-4.6, 3.25, 24.83], [-4.62, 5.25, 24.7], [-4.62, 1.25, 24.75], [-6.13, 3.25, 26.05], [-3.06, 0.0, 7.14], [-3.06, 3.27, 8.53], [-1.53, 6.53, 8.28], [-1.53, 2.04, 8.33], [-1.53, 4.5, 8.32], [-3.06, 6.53, 9.68], [-3.06, 3.27, 10.44], [-3.06, 6.53, 11.65], [-1.53, 3.26, 11.73], [-1.53, 5.24, 11.69], [-1.53, 1.29, 11.68], [-3.06, 3.27, 12.97], [-3.06, 0.0, 13.66], [-3.06, 3.27, 14.95], [-1.53, 0.0, 14.95], [-1.53, 1.98, 14.95], [-1.53, 4.55, 14.95], [-3.06, 0.0, 16.24], [-3.06, 3.27, 16.93], [-3.06, 0.0, 18.22], [-1.53, 3.27, 18.22], [-1.53, 5.24, 18.22], [-1.53, 1.29, 18.22], [-3.06, 3.27, 19.51], [-3.06, 0.0, 20.19], [-3.06, 3.26, 21.5], [-1.52, 0.0, 21.44], [-1.53, 1.98, 21.5], [-1.53, 4.56, 21.5], [-3.06, 0.01, 22.73], [-3.05, 3.25, 23.5], [-3.05, 0.01, 24.64], [-1.51, 3.27, 24.82], [-1.51, 5.28, 24.77], [-1.5, 1.26, 24.81], [-3.05, 3.21, 26.06], [-0.0, 0.0, 7.14], [-0.0, 3.27, 8.53], [-7.64, 6.53, 8.28], [-7.65, 2.04, 8.33], [-7.64, 4.5, 8.32], [-9.17, 6.53, 9.68], [-0.0, 3.27, 10.44], [-9.17, 6.53, 11.65], [-7.64, 3.26, 11.73], [-7.64, 5.24, 11.69], [-7.64, 1.29, 11.68], [0.0, 3.27, 12.97], [0.0, 0.0, 13.66], [0.0, 3.27, 14.95], [-7.64, 0.0, 14.95], [-7.64, 1.98, 14.95], [-7.64, 4.55, 14.95], [0.0, 0.0, 16.24], [0.0, 3.27, 16.93], [0.0, 0.0, 18.22], [-7.64, 3.27, 18.22], [-7.64, 5.24, 18.22], [-7.64, 1.29, 18.22], [0.0, 3.27, 19.51], [0.0, 0.0, 20.19], [-0.0, 3.27, 21.49], [-7.65, 0.0, 21.43], [-7.64, 1.98, 21.49], [-7.65, 4.56, 21.49], [-9.16, 6.53, 22.75], [-9.16, 3.27, 23.46], [-9.16, 0.01, 24.67], [-7.64, 3.28, 24.8], [-7.63, 5.3, 24.85], [-7.63, 1.26, 24.8], [-9.15, 3.32, 26.0], [-8.64, 2.61, 40.86], [-4.82, 0.28, 39.53], [-0.14, 0.41, 39.58], [-6.02, 2.63, 39.6], [-3.73, 4.47, 39.84], [-2.49, 1.21, 38.76], [-0.28, 4.41, 38.76], [-7.19, 3.58, 37.36], [-2.59, 3.61, 37.52], [-6.06, 5.96, 37.45], [-8.3, 1.17, 37.34], [-4.85, 2.76, 36.32], [-2.63, 6.09, 36.4], [-0.35, 0.34, 35.16], [-4.94, 0.33, 35.16], [-1.51, 2.77, 35.16], [-8.38, 4.44, 35.16], [-7.23, 1.16, 34.01], [-4.94, 4.43, 34.01], [-2.65, 3.6, 32.86], [-7.24, 3.6, 32.86], [-1.5, 6.04, 32.86], [-3.8, 1.16, 32.86], [-0.36, 2.82, 31.66], [-7.32, 6.02, 31.71], [-5.02, 0.34, 30.65], [-0.38, 0.34, 30.53], [-6.17, 2.73, 30.51], [-3.9, 4.44, 30.67], [-2.69, 1.31, 29.5], [-0.44, 4.45, 29.29], [-7.34, 3.49, 28.33], [-2.85, 3.75, 28.41], [-6.22, 5.91, 28.41], [-8.52, 1.13, 28.15], [-3.48, 6.1, 27.48]], "relaxed_positions_A": [[-6.12, 0.0, 7.14], [-6.12, 3.27, 8.53], [-4.59, 6.53, 8.28], [-4.59, 2.04, 8.33], [-4.59, 4.5, 8.32], [-6.11, 6.53, 9.68], [-6.12, 3.27, 10.44], [-6.12, 6.53, 11.65], [-4.59, 3.26, 11.73], [-4.59, 5.24, 11.69], [-4.59, 1.29, 11.68], [-6.12, 3.27, 12.97], [-6.12, 0.0, 13.66], [-6.12, 3.27, 14.95], [-4.59, 0.0, 14.95], [-4.59, 1.98, 14.95], [-4.59, 4.55, 14.95], [-6.12, 0.0, 16.24], [-6.12, 3.27, 16.93], [-6.12, 0.0, 18.22], [-4.59, 3.27, 18.22], [-4.59, 5.24, 18.22], [-4.59, 1.29, 18.22], [-6.12, 3.27, 19.51], [-6.12, 0.0, 20.19], [-6.12, 3.27, 21.49], [-4.58, 0.0, 21.49], [-4.59, 1.98, 21.5], [-4.58, 4.56, 21.51], [-6.13, -0.0, 22.77], [-6.13, 3.25, 23.48], [-6.11, 6.52, 24.73], [-4.6, 3.23, 24.79], [-4.63, 5.21, 24.69], [-4.62, 1.25, 24.76], [-6.12, 3.21, 26.07], [-3.06, 0.0, 7.14], [-3.06, 3.27, 8.53], [-1.53, 6.53, 8.28], [-1.53, 2.04, 8.33], [-1.53, 4.5, 8.32], [-3.06, 6.53, 9.68], [-3.06, 3.27, 10.44], [-3.06, 6.53, 11.65], [-1.53, 3.26, 11.73], [-1.53, 5.24, 11.69], [-1.53, 1.29, 11.68], [-3.06, 3.27, 12.97], [-3.06, 0.0, 13.66], [-3.06, 3.27, 14.95], [-1.53, 0.0, 14.95], [-1.53, 1.98, 14.95], [-1.53, 4.55, 14.95], [-3.06, 0.0, 16.24], [-3.06, 3.27, 16.93], [-3.06, 0.0, 18.22], [-1.53, 3.27, 18.22], [-1.53, 5.24, 18.22], [-1.53, 1.29, 18.22], [-3.06, 3.27, 19.51], [-3.06, 0.0, 20.19], [-3.06, 3.26, 21.5], [-1.52, 0.0, 21.5], [-1.52, 1.98, 21.49], [-1.53, 4.56, 21.49], [-3.05, 0.0, 22.77], [-3.06, 3.25, 23.49], [-3.06, -0.03, 24.78], [-1.51, 3.26, 24.8], [-1.48, 5.26, 24.81], [-1.53, 1.27, 24.83], [-3.06, 3.17, 26.07], [-0.0, 0.0, 7.14], [-0.0, 3.27, 8.53], [-7.64, 6.53, 8.28], [-7.65, 2.04, 8.33], [-7.64, 4.5, 8.32], [-9.17, 6.53, 9.68], [-0.0, 3.27, 10.44], [-9.17, 6.53, 11.65], [-7.64, 3.26, 11.73], [-7.64, 5.24, 11.69], [-7.64, 1.29, 11.68], [0.0, 3.27, 12.97], [0.0, 0.0, 13.66], [0.0, 3.27, 14.95], [-7.64, 0.0, 14.95], [-7.64, 1.98, 14.95], [-7.64, 4.55, 14.95], [0.0, 0.0, 16.24], [0.0, 3.27, 16.93], [0.0, 0.0, 18.22], [-7.64, 3.27, 18.22], [-7.64, 5.24, 18.22], [-7.64, 1.29, 18.22], [0.0, 3.27, 19.51], [0.0, 0.0, 20.19], [0.0, 3.27, 21.49], [-7.65, 0.01, 21.48], [-7.64, 1.98, 21.48], [-7.64, 4.56, 21.49], [-9.16, 6.54, 22.81], [-9.17, 3.27, 23.47], [-9.16, 0.04, 24.82], [-7.65, 3.28, 24.79], [-7.64, 5.29, 24.88], [-7.61, 1.28, 24.79], [-9.16, 3.33, 26.04], [-8.67, 2.62, 40.76], [-4.85, 0.28, 39.44], [-0.17, 0.42, 39.49], [-6.05, 2.64, 39.51], [-3.76, 4.48, 39.74], [-2.53, 1.22, 38.67], [-0.31, 4.42, 38.67], [-7.22, 3.59, 37.27], [-2.62, 3.62, 37.42], [-6.09, 5.97, 37.35], [-8.33, 1.18, 37.24], [-4.88, 2.77, 36.22], [-2.66, 6.09, 36.31], [-0.39, 0.35, 35.06], [-4.97, 0.34, 35.06], [-1.54, 2.78, 35.06], [-8.41, 4.44, 35.06], [-7.26, 1.17, 33.92], [-4.97, 4.43, 33.91], [-2.68, 3.61, 32.77], [-7.27, 3.61, 32.77], [-1.53, 6.05, 32.76], [-3.84, 1.17, 32.77], [-0.38, 2.82, 31.55], [-7.32, 6.02, 31.63], [-5.03, 0.34, 30.53], [-0.37, 0.34, 30.43], [-6.18, 2.74, 30.41], [-3.91, 4.44, 30.57], [-2.69, 1.3, 29.38], [-0.43, 4.47, 29.19], [-7.34, 3.52, 28.23], [-2.84, 3.74, 28.33], [-6.18, 5.95, 28.26], [-8.53, 1.12, 28.03], [-3.43, 6.1, 27.32]], "largest_force_eV_per_A": 0.067}, "run_times": ["structure search with the learned potential PET-MAD and D3 (144 atoms): 361 s on 16 vCPUs (AMD EPYC).", "r²SCAN+rVV10 potentials and edges of a bulk crystal in our DFT code (6 atoms): 6 s on 16 vCPUs (AMD EPYC).", "HSE06 band edges of a bulk crystal in our DFT code (6 atoms): 16 s on 16 vCPUs (Intel Xeon).", "r²SCAN+rVV10 relaxation of a slab in our DFT code, 7 runs (36 to 144 atoms): 73 to 3,920 s each on 16 vCPUs (AMD EPYC, Intel Xeon).", "r²SCAN+rVV10 single point of a slab in our DFT code, 3 runs (144 atoms): 495 to 1,047 s each on 60 vCPUs (Intel Xeon).", "r²SCAN+rVV10 single point of a slab in our DFT code, 4 runs (36 to 108 atoms): 58 to 270 s each on 16 vCPUs (AMD EPYC, Intel Xeon)."]}